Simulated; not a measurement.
{"series": "Adsorption of aldehydes and ketones on β-Si₃N₄(0001) with 6.0 NH₂ and 6.0 NH per nm²", "what_changes": "the groups on the carbonyl", "about": "These values are gathered from the members' own records, and the series may have further members that aren't given here. A pair of members is compared in the methods that have both. The methods disagree on it if two put it in opposite orders, each by more than any stated margin, and it's otherwise too close to tell if one is within that margin. Signs are counted likewise. A percentage is null where the mean size is within the margin. Agreement between methods doesn't show that they're right.", "quantities": [{"quantity": "adsorption energy, in eV", "methods_and_checks": ["Plane-wave PAW DFT, with one adsorbate in a periodic slab's cell. A learned potential proposed the poses, r²SCAN+rVV10 relaxed the best, and the other functionals took its lowest structure, which they relaxed again on metals and left as it was elsewhere, so another form may be lower in them. Each value is for the lowest structure found in which the adsorbate stays whole, counted from the clean slab and the free adsorbate, and is negative for binding. A member that reacted in every start, or in effect in its lowest structure, is missing. Reactions weren't searched for and no barrier was calculated, so a member with no remark on a lower product may be only metastable too. Members can also differ in their cell, as each one's coverage shows, and unlike surfaces in their slab's thickness and in how fully they're ended."], "members": [{"member": "HCHO", "note": "0.7 per nm²; no bond to the surface; the search also met a lower product of a reaction, at -1.31 eV in r²SCAN+rVV10; its class is unchecked against measurements", "r²SCAN+rVV10": -0.4, "rev-vdW-DF2": -0.32, "RPBE-D3": -0.39, "HSE06-D3": -0.36, "ωB97M-V": -0.37}, {"member": "MeCHO", "note": "0.7 per nm²; hydrogen-bonded; the search also met a lower product of a reaction, at -1.20 eV in r²SCAN+rVV10; its class is unchecked against measurements", "r²SCAN+rVV10": -0.43, "rev-vdW-DF2": -0.37, "RPBE-D3": -0.41, "HSE06-D3": -0.42, "ωB97M-V": -0.43}, {"member": "butanal", "note": "0.7 per nm²; no bond to the surface; the search also met a lower product of a reaction, at -1.12 eV in r²SCAN+rVV10; its class is unchecked against measurements", "r²SCAN+rVV10": -0.52, "rev-vdW-DF2": -0.45, "RPBE-D3": -0.52, "HSE06-D3": -0.53, "ωB97M-V": -0.54}, {"member": "benzaldehyde", "note": "0.7 per nm²; no bond to the surface; its class is unchecked against measurements", "r²SCAN+rVV10": -0.56, "rev-vdW-DF2": -0.47, "RPBE-D3": -0.55, "HSE06-D3": -0.58, "ωB97M-V": -0.59}], "agreement": {"margin": 0.05, "all methods": {"on_each_member's_sign": {"agree": 4, "disagree": 0}, "on_each_pair's_order": {"agree": 4, "disagree": 0, "too_close_to_tell": 2}}, "rev-vdW-DF2 against r²SCAN+rVV10": {"on_each_member's_sign": {"agree": 4, "disagree": 0}, "on_each_pair's_order": {"agree": 4, "disagree": 0, "too_close_to_tell": 2}, "mean_difference": 0.075, "mean_absolute_difference_as_percent_of_the_mean_size": 15.7, "mean_absolute_difference_in_changes_between_members_as_percent_of_their_mean_size": 17.5}, "RPBE-D3 against r²SCAN+rVV10": {"on_each_member's_sign": {"agree": 4, "disagree": 0}, "on_each_pair's_order": {"agree": 4, "disagree": 0, "too_close_to_tell": 2}, "mean_difference": 0.01, "mean_absolute_difference_as_percent_of_the_mean_size": 2.1, "mean_absolute_difference_in_changes_between_members_as_percent_of_their_mean_size": 10.5}, "HSE06-D3 against r²SCAN+rVV10": {"on_each_member's_sign": {"agree": 4, "disagree": 0}, "on_each_pair's_order": {"agree": 4, "disagree": 0, "too_close_to_tell": 2}, "mean_difference": 0.005, "mean_absolute_difference_as_percent_of_the_mean_size": 4.2, "mean_absolute_difference_in_changes_between_members_as_percent_of_their_mean_size": 35.1}, "ωB97M-V against r²SCAN+rVV10": {"on_each_member's_sign": {"agree": 4, "disagree": 0}, "on_each_pair's_order": {"agree": 4, "disagree": 0, "too_close_to_tell": 2}, "mean_difference": -0.005, "mean_absolute_difference_as_percent_of_the_mean_size": 4.2, "mean_absolute_difference_in_changes_between_members_as_percent_of_their_mean_size": 35.1}}}]}